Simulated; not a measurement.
{"formula": "Sr2GaTaO6", "space_group": "C2/m", "property": "phonon spectrum", "method": {"name": "harmonic phonons by finite displacements in r²SCAN", "program": "The DFT code for the forces and phonopy 4.13 for the interpolation, with our own scripts for the force constants and sums", "known_error": "In our tests of r²SCAN on insulators without moments, the highest optical frequency at Γ, without any longitudinal shift, was typically 1.3% from the measured one (91 crystals) and the entropy at 298 K 1.2% (62), with nine in ten within about 6 and 4%, but one soft polar mode was 30% too low."}, "notes": ["The force constants are from frozen waves at 6 distinct wavevectors, on a superlattice that is at least 11 Å across.", "The LO–TO splitting is from Born charges and ε∞ found by perturbation theory with r²SCAN.", "The sums over the modes are given whether or not the crystal survives to each temperature, and leave out anharmonicity and thermal expansion.", "An instability between the calculated wavevectors could be missed, as could a weak one to a uniform strain.", "The Debye temperature is that of a Debye spectrum with the same mean frequency, and can lie far from the usual one, which rests on the sound waves.", "A negative frequency is an imaginary one.", "Wavevectors q are in the reciprocal axes of the conventional cell.", "The values leave out spin–orbit coupling.", "The remaining notes are on the crystal's structure and ground state.", "In a wide-gap oxide of Ti, V, Nb, Ta, Mo or W, the gap in r²SCAN is typically 0 to 15% below the measured edge of absorption, by our tests."], "caution": "Some of these results are doubtful; see the notes after them.", "values": {"has_imaginary_modes": false, "highest_frequency_cm-1": 854, "optical_frequencies_at_gamma_cm-1": [33, 36, 126, 133, 134, 137, 137, 149, 154, 241, 242, 247, 256, 268, 281, 282, 286, 294, 432, 438, 443, 570, 570, 612, 616, 622, 854], "frequencies_at_zone_boundary_cm-1": {"q = (1, 0, 0)": [35, 93, 94, 106, 119, 127, 134, 140, 145, 172, 225, 230, 254, 261, 267, 290, 301, 309, 340, 355, 373, 387, 450, 467, 578, 601, 605, 610, 767, 823], "q = (0, 0, 1/2)": [76, 96, 103, 104, 115, 124, 142, 164, 164, 192, 195, 196, 203, 250, 265, 267, 268, 278, 355, 365, 388, 393, 455, 474, 508, 515, 647, 650, 791, 832], "q = (1, 0, 1/2)": [77, 89, 104, 106, 117, 122, 146, 159, 176, 194, 195, 195, 196, 250, 253, 269, 274, 278, 360, 364, 384, 395, 453, 476, 511, 513, 645, 652, 790, 832], "q = (1/2, 1/2, 1/2)": [80, 92, 94, 106, 109, 120, 136, 138, 143, 184, 223, 234, 241, 262, 266, 298, 299, 307, 347, 350, 376, 377, 452, 467, 578, 604, 605, 608, 768, 822], "q = (1/2, 1/2, 0)": [81, 92, 105, 109, 117, 128, 147, 162, 173, 189, 192, 219, 222, 251, 254, 266, 266, 269, 362, 369, 389, 398, 445, 465, 510, 515, 648, 652, 790, 831]}, "dispersion_cm-1": {"(ζ, 0, 0)": {"ζ = 0": [0, 0, 0, 33, 36, 126, 133, 134, 137, 149, 154, 155, 241, 247, 256, 268, 279, 281, 282, 294, 432, 438, 443, 456, 570, 570, 612, 622, 753, 854], "ζ = 1/2*": [-29, 75, 96, 118, 119, 121, 132, 135, 147, 160, 174, 207, 236, 257, 263, 274, 285, 294, 299, 313, 415, 426, 452, 453, 567, 571, 605, 611, 770, 843], "ζ = 1": [35, 93, 94, 106, 119, 127, 134, 140, 145, 172, 225, 230, 254, 261, 267, 290, 301, 309, 340, 355, 373, 387, 450, 467, 578, 601, 605, 610, 767, 823]}, "(0, ζ, 0)": {"ζ = 0": [0, 0, 0, 33, 36, 126, 134, 137, 137, 149, 154, 154, 242, 247, 255, 266, 280, 282, 286, 294, 432, 438, 443, 451, 570, 570, 616, 622, 751, 854], "ζ = 1/2*": [76, 86, 103, 114, 130, 136, 138, 159, 172, 173, 188, 203, 237, 242, 257, 273, 296, 301, 325, 329, 392, 414, 450, 460, 515, 573, 604, 661, 784, 832], "ζ = 1": [35, 93, 94, 106, 119, 127, 134, 140, 145, 172, 225, 230, 254, 261, 267, 290, 301, 309, 340, 355, 373, 387, 450, 467, 578, 601, 605, 610, 767, 823]}, "(0, 0, ζ)": {"ζ = 0": [0, 0, 0, 33, 36, 126, 133, 134, 137, 140, 154, 160, 241, 245, 256, 268, 279, 281, 284, 289, 432, 438, 443, 464, 570, 570, 612, 618, 756, 854], "ζ = 1/4*": [59, 61, 105, 111, 111, 122, 125, 131, 141, 147, 155, 182, 241, 256, 259, 272, 275, 279, 297, 315, 419, 426, 449, 469, 534, 540, 636, 637, 769, 847], "ζ = 1/2": [76, 96, 103, 104, 115, 124, 142, 164, 164, 192, 195, 196, 203, 250, 265, 267, 268, 278, 355, 365, 388, 393, 455, 474, 508, 515, 647, 650, 791, 832]}}, "density_of_states": {"bin_width_cm-1": 50, "percent_of_modes": [0, 7, 18, 10, 9, 13, 7, 5, 3, 6, 4, 3, 6, 0, 0, 3, 3, 0]}, "mean_frequency_cm-1": 320, "mean_frequency_by_element_cm-1": {"Sr": 130, "Ga": 240, "Ta": 191, "O": 418}, "debye_temperature_of_the_mean_frequency_K": 613, "widest_gap_cm-1": 90, "branch_groups": [{"branches": 24, "range_cm-1": [0, 476], "kinetic_energy_percent": {"O": 50, "Sr": 25, "Ga": 12, "Ta": 12}}, {"branches": 4, "range_cm-1": [508, 661], "kinetic_energy_percent": {"O": 98}}, {"branches": 1, "range_cm-1": [751, 792], "kinetic_energy_percent": {"O": 96}}, {"branches": 1, "range_cm-1": [815, 854], "kinetic_energy_percent": {"O": 99}}], "zero_point_energy_meV_per_atom": 59.5, "vibrational_free_energy_meV_per_atom": {"50 K": 59, "100 K": 57, "200 K": 46, "298 K": 27, "600 K": -69, "1000 K": -253}, "vibrational_entropy_J_per_K_mol_atoms": {"50 K": 1.5, "100 K": 6.0, "200 K": 15.1, "298 K": 22.4, "600 K": 37.7, "1000 K": 50.0}, "isochoric_heat_capacity_J_per_K_mol_atoms": {"50 K": 3.7, "100 K": 9.6, "200 K": 16.6, "298 K": 19.9, "600 K": 23.4, "1000 K": 24.3}, "isochoric_specific_heat_at_298_K_J_per_g_K": 0.382, "mean_on_site_force_constant_N_per_m": {"Sr": 104, "Ga": 265, "Ta": 538, "O": 203}, "rms_displacement_along_one_axis_at_298_K_Å": null, "rms_displacement_along_one_axis_at_0_K_Å": null, "rms_displacement_by_axis_at_298_K_Å": null}, "structure": {"cell": {"a": 9.651, "b": 5.574, "c": 5.592, "beta": 125.39}, "sites": [["Sr", "4i", 0.2503, 0, 0.7515], ["Ga", "2a", 0, 0, 0], ["Ta", "2d", 0, 0.5, 0.5], ["O", "4i", 0.25, 0, 0.2885], ["O", "8j", 0.0197, 0.25, 0.7695]], "relaxed_in": "r²SCAN", "starting_structure": "a guess, made by putting other elements into a known structure and scaling its cell"}, "ground_state": {"method": "r²SCAN", "program": "dft", "energy_above_hull_meV_per_atom": 0, "magnetic_order": "none"}, "notes_on_the_results": {"notes": ["No mode is imaginary at the wavevectors that were calculated. Between them the interpolation dips to 33i cm⁻¹ in a few modes, which is probably its own error. Calculated directly at q = (2/5, 0, 0), where it gave 33i, the lowest mode is 23 cm⁻¹.", "The optical frequencies at Γ are without the shift of the longitudinal modes, which takes none above the highest.", "The zone's boundary is listed only where a wave doubles the cell. The softest mode there has 70% of its kinetic energy on O and 30% on Sr. O moves furthest.", "The displacements are unsettled and may be far off, and the sums at 50 to 200 K are less sure than the rest, since they rest on the longest waves, which the interpolation makes too soft.", "The dispersion's lines are in the reciprocal axes of the conventional cell, and run from Γ up to the wave that doubles the primitive cell. A point with * is interpolated, which is least sure for the lowest branches, and can make a real mode imaginary. At ζ = 0 the longitudinal modes have their shift for that direction. Here the interpolation may well make the lowest modes too soft.", "The remaining notes are on the crystal's structure and ground state.", "The crystal's relaxation began in space group P2_1/c with 20 atoms in the primitive cell, and ended within 0.03 Å of the higher symmetry of space group C2/m."]}, "run_times": {"this_property": ["r²SCAN single point, 86 runs: from 8 s (10 atoms, 100 k-points) to 32 s (20 atoms, 32 k-points) on 4 vCPUs (Intel Xeon), summing to 29 min.", "r²SCAN single point, 9 runs (50 atoms, 20 k-points): 19 to 36 s each on 16 vCPUs (Intel Xeon), summing to 3.8 min.", "r²SCAN DFPT permittivity and Born charges with their ground state (10 atoms, 4×4×4 k-mesh, further k-points of its own for the field's response): 10 s on 16 vCPUs (Intel Xeon).", "phonopy, phonon spectrum and thermal properties from given force constants (10 atoms): 7 s on 4 vCPUs (AMD EPYC).", "phonopy, phonon density of states from given force constants (10 atoms): 4 s on 4 vCPUs (AMD EPYC).", "phonopy, phonon dispersion from given force constants (10 atoms): 2 s on 4 vCPUs (AMD EPYC).", "Together these used 3.0 vCPU-hours."]}}